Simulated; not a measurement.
{"reaction": "Ir(C2H4)(acac) + SiH4 → IrH(C2H4)(SiH3)(acac)", "what": "Oxidative addition in the gas: the metal inserts into the Si–H bond of SiH4.", "abbreviations": {"acac": "acetylacetonate, C5H7O2"}, "about": "One reaction of two uncharged molecules in the gas. The first is a precursor for atomic layer or chemical vapour deposition, a fragment of one or the product of its earlier exchanges, and the other a co-reactant, etchant, by-product or radical that it may meet. Such reactions run where doses overlap, and are only analogues of those on a surface. The reaction was listed by rule, so the same pair may react faster in another way, and its molecules may never have been made. Each is taken as a monomer, though some, such as BH3 and many of Al's, dimerise. Formulas show which atoms are joined, and no multiple bonds.", "method": {"program": "PySCF 2.15.1, in Gaussian basis sets with density fitting. Elements beyond Kr have scalar-relativistic core potentials, and lighter ones no relativity.", "search": "The learned potential OrbMol-v2 searched each molecule's shapes, conformers and spins. It sought the path from random guesses with the bonds half made, and by drawing the free molecules together, and followed each saddle down on both sides. Isomers of one complex are taken to interconvert freely.", "structures": "The lowest few forms of each molecule and the lowest path's saddles were relaxed in ωB97X-D3(BJ), in def2-TZVP with def2-SVP on C and H. So were that path's intermediates, and the reactants' complex and the deepest one where the potential binds them by over 34 kJ/mol, in one whole spin. That functional also gave the harmonic vibrations (by finite differences), the dipoles, the Mayer bond orders and the Hirshfeld charges, whose free atoms are spherical, spin-restricted Hartree–Fock ones.", "energies": "Single points on those structures in def2-TZVPD, with no counterpoise correction. ωB97M-V is the main method, and each molecule has the spin that is lowest in it. Open shells are unrestricted, and so is a singlet saddle, pair's complex or molecule with a partly filled d shell, where ωB97X-D3(BJ) finds that lower. Those states were tested for stability only in that functional, from which the others start. The d⁰ molecules of Cr, Ru and Os were tested too, unless a doubt says otherwise, but are taken as open shells only where all four functionals prefer that by 8 kJ/mol or more, since exact exchange favours it. Other singlet molecules are restricted and untested. r²SCAN has no exact exchange, and usually puts barriers too low. Spin–orbit coupling is left out, but for the levels of free O, OH and halogen atoms, which are from separate first-order PBE0 runs in our DFT code.", "thermal_terms": "Ideal gases at 1 bar, of rigid rotors with unscaled harmonic vibrations, each in one conformer. The entropy of modes under about 100 cm⁻¹ is damped by Grimme's formula. All the methods share these terms.", "rates": "Transition-state theory from the free reactants over each saddle, with Eckart's tunnelling. That is in series with their meeting, as hard spheres 5 Å across, and with the products' parting, by detailed balance with such a meeting (or for a single product, with its falling apart at kT/h). They're forward rates, in the limit of high pressure, with any complex in a steady state. An error of 10 kJ/mol changes one eightfold at 300 °C. The shared entropies' error can be tenfold too, and isn't in the spread."}, "known_errors": ["Against measurements on small molecules, ωB97M-V missed three of our five marks. Its reaction enthalpies are off by 7 kJ/mol on average (8%) in 27 cases with no transition metal, which passed, and by 20 (24%) in 14 with one, which missed. Its 16 rates of abstraction are off threefold on average, which passed. Its 12 other rates are off twentyfold, and their changes between like cases by 106%, which missed. The worst are its only two of transition metals: Ti(NMe2)4 with NH3 is ten million times too slow, for no known reason, and Fe(CO)4 with H2, which changes spin, 20,000 times too fast. Its 20 activation energies are off by 7 kJ/mol (42%), which missed. In that order CCSD(T), which lacks that Ti case, is off by 6%, 16%, elevenfold, eightfold and 21%. Four more cases have no calculated rate. Nearly all the rates are of silanes and germanes, and none is of Mo, W, Ru, Rh or Ir, nor of an exchange between centres, a silylation, an addition to an oxo or a transfer of O.", "In 47 random cases with a rate, most of them small, a separate search from other random starts gave one over ten times higher in 1 (2%), by 300,000 times, and over ten times lower in 2.", "DFT refines only the potential's lowest saddle for a stage, unless that fails. "], "molecules": {"Ir(C2H4)(acac)": {"spin": "singlet", "charges_e": ["Ir +0.18"], "dipole_D": 2.6, "symmetry_number": 1}, "SiH4": {"spin": "singlet", "reacting_bonds": ["Si–H 1.48 Å, order 0.96"], "charges_e": ["Si +0.29"], "dipole_D": 0.0, "symmetry_number": 12}, "IrH(C2H4)(SiH3)(acac)": {"spin": "singlet", "reacting_bonds": ["Ir–Si 2.29 Å, order 1.02", "Ir–H 1.58 Å, order 0.74"], "charges_e": ["Ir +0.15"], "dipole_D": 3.88, "symmetry_number": 1}}, "the_parted_bond_in_the_product": "Si–H 2.00 Å, order 0.24", "reaction_enthalpy_at_298_K_kJ_mol": {"ωB97M-V": -229.8, "PW6B95-D3(BJ)": -226.0, "PBE0-D3(BJ)": -239.7, "r²SCAN-D4": -245.1, "range": "19.1 kJ/mol, 8% of their mean size", "signs": "agree"}, "of_which_zero_point_kJ_mol": 12.9, "reaction_entropy_at_298_K_J_mol_K": -151.4, "ωB97M-V_reaction_free_energy_at_1_bar_kJ_mol": {"100 °C": -173.1, "200 °C": -157.8, "300 °C": -142.7, "400 °C": -127.8}, "paths": [{"whole_spin": "singlet", "tries": 76, "path": "The lowest found. A lower one may exist.", "stages": [{"no_barrier": "On the potential the free reactants can fall together into the product with no barrier. ωB97X-D3(BJ) single points at 24 places on that approach, from +4 to -259 kJ/mol over those molecules in their lowest spins, show none over 4 kJ/mol, though one between two of them wouldn't show, and that functional and basis tend to bind more than ωB97M-V does."}]}], "rates": {"no_saddle": "The methods enter only by the reaction's free energy, so their agreement says nothing of the rate's error.", "°C": [100, 200, 300, 400], "log10_rate_constant_cm3_per_molecule_and_s": {"hard spheres": [-9.4, -9.3, -9.3, -9.3]}, "ωB97M-V_log10_chance_per_collision": [0.0, 0.0, 0.0, 0.0], "ωB97M-V_limited_at_300_°C_by": "the reactants' meeting, so this is only a ceiling, and the need to line up can make the real rate far lower"}, "doubts": ["A single product has to lose its energy in collisions, so at a reactor's low pressure the rate can be far lower, or the product may fall apart in another way."], "run_times": ["search over shapes, conformers and spins, with the learned potential OrbMol-v2, 2 runs (5 to 21 atoms): 13 to 54 s each on 4 vCPUs (Intel Xeon).", "ωB97X-D3(BJ) relaxations and vibrations, and single points in four functionals, in PySCF (21 atoms): 8,063 s on 8 vCPUs (AMD EPYC).", "ωB97X-D3(BJ) relaxations and vibrations, and single points in four functionals, in PySCF (5 atoms): 24 s on 4 vCPUs (AMD EPYC).", "search over shapes, conformers and spins, with the learned potential OrbMol-v2 (26 atoms): 163 s on 16 vCPUs (AMD EPYC).", "ωB97X-D3(BJ) relaxations and vibrations, and single points in four functionals, in PySCF (26 atoms): 2,009 s on 16 vCPUs (AMD EPYC).", "search for a reaction's path, with the learned potential OrbMol-v2 (26 atoms): 772 s on 16 vCPUs (AMD EPYC).", "ωB97X-D3(BJ) single points along a path, in PySCF (26 atoms): 888 s on 16 vCPUs (AMD EPYC)."]}